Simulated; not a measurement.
{"material": "Fm-3m Ir(110) on Im-3 CoSb₃(110)", "family": "metals on semiconductors and insulators", "design": {"substrate": "CoSb3", "film": "Ir", "fit": 1}, "method": "One abrupt interface between two stoichiometric slabs in vacuum, at 0 K, with the film strained to the substrate. Indices are on the axes of each space group's standard setting. Each crystal was relaxed beforehand in r²SCAN+rVV10 in VASP. The learned potential PET-MAD ranked its faces and endings, and with D3 chose the arrangement, and but for magnetic metals and some other magnets set the film's thinning and inner displacements and each slab's far face, which DFT holds as they are. r²SCAN+rVV10 in our DFT code (PAW, 480 eV, dipole correction) relaxed up to 6 Å on each side of the interface, and the same atoms of each slab alone, for up to three pairs of endings. The values are those of the pair with the highest work of separation less the cost of its two cuts, which is the potential's less what the bare slabs gain in DFT. Band edges are those of the unstrained bulk crystals in HSE06, plus any spin–orbit shift from r²SCAN in VASP, lined up by the atoms' potentials in each slab's middle, and followed to the interface along any field there.", "check_against_measurements": {"summary": "The barriers were compared with published measurements on 249 pairs, whatever face was measured and with a pair's two barriers related by its measured gap, and were 0.45 eV off for electrons and 0.53 for holes (root mean square), with the largest misses on wide gaps. Their differences between two substrates under one metal beat predicting none, though for electrons only narrowly without the gaps of over 5 eV, but those between two metals on one substrate didn't: they were 0.44 eV off against 0.38, though 70% of those measured at 0.2 eV or more had the right sign. The works were compared with those of 62 pairs, mostly from liquid drops on ceramics or glass and then raised by 28% (the median by which the solid metals' calculated surface energies exceed their liquids' measured surface tensions), and were 0.76 J/m² too high on average, most of all on nitrides, SiC and diamond, and their differences were worse than predicting none (1.04 against 0.54 J/m²). The dipole is unchecked. Where two metals' barriers were calculated to differ by 0.65 eV or more, the measured difference was typically a third of that, so a ranking of metals is the calculation's, and may not hold in real contacts. The 25 electron barriers that were calculated at 0.6 eV or less, with 1.5 eV or more for holes, were 0.5 eV too low on average. About a fifth of the library was added after this comparison: most of its magnets, ordered alloys and semimetals, every crystal of over 24 atoms, and those with Pr, Nd or a noble gas. Eleven electron barriers with those metals, seven of them Cr's, were then 0.77 eV off, or 0.43 without Cr on BN, which was 2.2 eV too low. Three more were stopped unfinished.", "properties": {"electron barrier": {"bar": "missed, with an error in a change of substrate of 0.63 eV, against a bar of 0.40 and 1.31 for predicting no change", "least_change_taken_as_resolved": "0.65 eV"}, "hole barrier": {"bar": "missed, with an error in a change of substrate of 0.80 eV, against a bar of 0.40 and 1.71 for predicting no change", "least_change_taken_as_resolved": "0.8 eV"}}, "failed": {"a barrier's change between two metals on one substrate": "an error of 0.44 eV, against a bar of 0.40 and 0.38 for predicting no change", "work of separation": "an error in a change of 1.04 J/m², against a bar of 0.45 and 0.54 for predicting no change"}}, "known_limit": "Against measurements of liquid metals on crystals with a gap, this method's works of separation did worse than predicting no change. They are those of ideal, clean faces, and can be many times the measured ones, above all on diamond, SiC and nitrides.", "warnings": ["Nothing tests how far the two crystals would react in time, or whether this interface could be grown. Other faces, endings or oxygen contents can give very different values."], "caution": "Some of these results are doubtful; see the notes after them.", "substrate": {"formula": "CoSb3", "space_group": "Im-3", "lattice_lengths_A": [9.019, 9.019, 9.019], "face": "(110)", "cells_in_the_ending": 1, "outer_planes_before_relaxing": "Co, Sb₃ at 1.0 Å, Sb₂ at 2.1 Å (the cut goes through a plane of Co₂, and leaves it partly filled, with Co)", "on_the_relaxed_bare_face": "each element's outermost atom lies at a depth of 0.0 Å for Co and 0.2 Å for Sb", "hse06_gap_eV": 0.79, "r2scan_rvv10_gap_without_spin_orbit_coupling_eV": 0.49, "spin_orbit_coupling_included": true, "bare_ionisation_energy_eV": 4.6, "bare_electron_affinity_eV": 3.8}, "film": {"formula": "Ir", "space_group": "Fm-3m", "lattice_lengths_A": [3.833, 3.833, 3.833], "face": "(110)", "cells_in_the_ending": 1, "outer_planes_before_relaxing": "Ir, Ir at 1.4 Å, Ir at 2.7 Å", "note": "The lattice lengths are the unstrained crystal's, and the bare levels the strained film's.", "bare_work_function_eV": 5.29}, "fit": "6 cells of Ir(110) on 1 of CoSb₃(110), with [1-14] along [1-1-1], in 57.5 Å² and 118 atoms; the film is strained by −3.9% and −3.9% in the plane and +3.1% along its normal", "values": {"electron_barrier_eV": 0.54, "hole_barrier_eV": 0.26, "work_of_separation_J_per_m2": 3.91, "shortest_distance_across_A": 2.48, "interface_dipole_eV": 0.95}, "standard_errors": {"work_of_separation_J_per_m2": 0.08, "interface_dipole_eV": 0.09, "shortest_distance_across_A": 0.02}, "definitions": {"electron_barrier_eV": "The substrate's conduction edge less the Fermi level.", "hole_barrier_eV": "The Fermi level less the substrate's valence edge.", "work_of_separation_J_per_m2": "The energy to part the interface into two relaxed slabs, with the film still strained.", "shortest_distance_across_A": "The shortest distance between an atom of the substrate and one of the film.", "interface_dipole_eV": "How far joining raises the film's levels against the substrate's, from where a common vacuum level puts them.", "standard_errors": "Rough allowances for tied endings, a field in a slab, charge in r²SCAN's bands or a semimetal's gap on the k-mesh. They aren't statistical, and leave out the method's own error."}, "search": ["the learned potential PET-MAD, with D3's dispersion, relaxed 32 placings of 2 pairs of endings, and has a work of separation of 3.82 J/m² for this one", "CoSb₃ ends, before relaxing and in one cell of its face, in Co, Sb₃ at 1.0 Å, Sb₂ at 2.1 Å (the cut goes through a plane of Co₂, and leaves it partly filled, with Co)"], "other_endings": ["in the same DFT with CoSb₃ ending in CoSb, Sb₂ at 1.1 Å, Sb₃ at 2.1 Å (the cut goes through a plane of Co₂Sb₂, and leaves it partly filled, with CoSb), which ranks 0.20 J/m² behind: electron barrier 0.53 eV, hole barrier 0.27 eV, dipole +0.77 eV and work of separation 3.75 J/m², with a bare ionisation energy of 4.79 eV for CoSb₃ and Ir–Co nearest across (its joined cell's furthest atom, of Co, moved 2.19 Å; less sure, for a field in a slab, states deep in a bare slab's gap, a rearranged joined cell and a rearranged bare slab)", "another pair of endings ties with the first, in this ranking or in the potential's alone, so its values could have come first"], "bonding": "shortest distance across 2.48 Å (Ir–Co, the film's atom first); contacts within 1.17 times their covalent radii and 0.7 Å of both atoms' shortest: Ir–Co 8.7 per nm² at 2.48–2.57 Å, Ir–Sb 29.6 per nm² at 2.56–3.18 Å", "structure": {"cell_A": [[7.811, 0.0, 0.0], [-2.604, 7.364, 0.0], [0.0, 0.0, 50.4]], "symbols": "Co Sb Sb Sb Sb Sb Sb Co Co Sb Sb Sb Sb Sb Sb Co Co Sb Sb Sb Sb Sb Sb Co Co Sb Sb Sb Sb Sb Sb Co Co Sb Sb Sb Sb Sb Sb Co Co Sb Sb Sb Sb Sb Sb Co Co Sb Sb Sb Sb Sb Sb Co Co Sb Sb Sb Sb Sb Sb Co Ir Ir Ir Ir Ir Ir Ir Ir Ir Ir Ir Ir Ir Ir Ir Ir Ir Ir Ir Ir Ir Ir Ir Ir Ir Ir Ir Ir Ir Ir Ir Ir Ir Ir Ir Ir Ir Ir Ir Ir Ir Ir Ir Ir Ir Ir Ir Ir Ir Ir Ir Ir Ir Ir", "substrate_atoms": 64, "positions_from_the_learned_potential_A": [[3.86, 0.07, 6.68], [2.55, 1.95, 7.41], [4.39, 4.22, 7.46], [0.07, 5.48, 7.47], [5.28, 0.05, 8.59], [6.79, 2.5, 8.58], [-1.63, 6.69, 9.48], [3.94, 5.5, 9.59], [1.28, 1.85, 9.57], [1.73, 4.32, 9.63], [5.14, 3.63, 10.7], [3.48, 1.27, 10.64], [0.05, 5.49, 11.67], [0.03, 1.81, 11.75], [3.52, 6.73, 11.77], [-1.3, 3.68, 12.79], [3.91, 0.0, 12.79], [5.17, 5.55, 13.8], [1.69, 0.64, 13.8], [5.17, 1.87, 13.9], [0.04, 3.74, 14.92], [1.69, 6.08, 14.92], [3.51, 3.04, 15.93], [1.3, 1.84, 15.98], [3.91, 5.52, 15.98], [6.9, 0.64, 16.02], [-0.04, 7.31, 17.04], [-1.69, 4.97, 17.04], [5.25, 1.81, 18.05], [2.64, 5.49, 18.15], [0.91, 3.04, 18.15], [3.91, 0.0, 19.17], [-1.3, 3.68, 19.17], [2.57, 1.87, 20.18], [4.3, 4.32, 20.18], [-0.04, 5.55, 20.28], [5.25, 0.06, 21.29], [6.9, 2.4, 21.29], [-1.69, 6.72, 22.31], [3.91, 5.52, 22.35], [1.3, 1.84, 22.35], [1.69, 4.33, 22.4], [5.17, 3.62, 23.42], [3.51, 1.28, 23.42], [0.04, 5.5, 24.43], [0.04, 1.81, 24.53], [3.51, 6.72, 24.53], [-1.3, 3.68, 25.54], [3.91, 0.0, 25.54], [5.18, 5.58, 26.53], [1.68, 0.63, 26.55], [5.12, 1.9, 26.64], [0.07, 3.72, 27.63], [1.71, 6.09, 27.68], [3.37, 3.14, 28.56], [1.27, 1.83, 28.74], [3.95, 5.56, 28.69], [6.82, 0.72, 28.77], [0.03, 7.3, 29.8], [-1.68, 4.77, 29.75], [4.91, 1.96, 30.77], [3.42, 5.91, 31.03], [0.85, 2.65, 31.06], [-0.21, 5.58, 31.52], [2.83, 2.21, 43.72], [1.53, 0.37, 42.43], [2.83, 2.21, 41.0], [1.53, 0.37, 39.59], [2.83, 2.21, 38.24], [1.54, 0.37, 36.86], [2.84, 2.21, 35.44], [1.55, 0.36, 34.01], [2.87, 2.2, 32.71], [7.17, 0.99, 43.72], [3.27, 6.51, 42.43], [7.17, 0.98, 41.0], [3.27, 6.51, 39.59], [7.17, 0.98, 38.24], [3.26, 6.5, 36.85], [7.18, 0.97, 35.47], [3.24, 6.51, 34.09], [7.15, 0.99, 32.67], [1.1, 7.12, 43.72], [-0.2, 5.28, 42.43], [1.1, 7.12, 41.0], [-0.2, 5.28, 39.59], [1.1, 7.12, 38.24], [-0.19, 5.28, 36.83], [1.08, 7.12, 35.42], [-0.21, 5.28, 34.02], [1.46, 7.28, 32.14], [5.44, 5.9, 43.72], [4.14, 4.05, 42.43], [5.44, 5.89, 41.0], [4.14, 4.05, 39.59], [5.44, 5.89, 38.24], [4.13, 4.05, 36.85], [5.44, 5.89, 35.44], [4.17, 4.05, 34.0], [5.44, 5.91, 32.71], [1.96, 4.67, 43.72], [0.66, 2.83, 42.43], [1.97, 4.67, 41.0], [0.66, 2.82, 39.59], [1.97, 4.67, 38.24], [0.66, 2.83, 36.85], [1.97, 4.66, 35.43], [0.63, 2.8, 34.07], [1.9, 4.65, 32.66], [6.3, 3.44, 43.72], [5.0, 1.6, 42.43], [6.31, 3.44, 41.0], [5.0, 1.6, 39.59], [6.31, 3.44, 38.24], [5.01, 1.6, 36.81], [6.32, 3.45, 35.43], [5.03, 1.61, 34.06], [6.37, 3.5, 32.18]], "relaxed_positions_A": [[3.86, 0.07, 6.68], [2.55, 1.95, 7.41], [4.39, 4.22, 7.46], [0.07, 5.48, 7.47], [5.28, 0.05, 8.59], [6.79, 2.5, 8.58], [-1.63, 6.69, 9.48], [3.94, 5.5, 9.59], [1.28, 1.85, 9.57], [1.73, 4.32, 9.63], [5.14, 3.63, 10.7], [3.48, 1.27, 10.64], [0.05, 5.49, 11.67], [0.03, 1.81, 11.75], [3.52, 6.73, 11.77], [-1.3, 3.68, 12.79], [3.91, 0.0, 12.79], [5.17, 5.55, 13.8], [1.69, 0.64, 13.8], [5.17, 1.87, 13.9], [0.04, 3.74, 14.92], [1.69, 6.08, 14.92], [3.51, 3.04, 15.93], [1.3, 1.84, 15.98], [3.91, 5.52, 15.98], [6.9, 0.64, 16.02], [-0.04, 7.31, 17.04], [-1.69, 4.97, 17.04], [5.25, 1.81, 18.05], [2.64, 5.49, 18.15], [0.91, 3.04, 18.15], [3.91, 0.0, 19.17], [-1.3, 3.68, 19.17], [2.57, 1.87, 20.18], [4.3, 4.32, 20.18], [-0.04, 5.55, 20.28], [5.25, 0.06, 21.29], [6.9, 2.4, 21.29], [-1.69, 6.72, 22.31], [3.91, 5.52, 22.35], [1.3, 1.84, 22.35], [1.69, 4.33, 22.4], [5.17, 3.62, 23.42], [3.51, 1.28, 23.42], [0.04, 5.5, 24.43], [0.04, 1.81, 24.53], [3.51, 6.72, 24.53], [-1.3, 3.68, 25.54], [3.91, 0.0, 25.54], [5.19, 5.58, 26.54], [1.68, 0.62, 26.55], [5.1, 1.91, 26.65], [0.05, 3.7, 27.66], [1.7, 6.09, 27.7], [3.35, 3.14, 28.57], [1.27, 1.8, 28.74], [3.95, 5.56, 28.69], [6.82, 0.72, 28.76], [0.02, 7.28, 29.84], [-1.73, 4.76, 29.8], [4.88, 1.97, 30.83], [3.43, 5.97, 31.06], [0.86, 2.67, 31.1], [-0.2, 5.51, 31.52], [2.85, 2.22, 43.73], [1.55, 0.38, 42.45], [2.85, 2.22, 41.02], [1.55, 0.38, 39.61], [2.85, 2.22, 38.26], [1.55, 0.38, 36.85], [2.85, 2.22, 35.42], [1.58, 0.37, 33.98], [2.89, 2.23, 32.7], [7.19, 1.0, 43.73], [3.29, 6.52, 42.45], [7.19, 0.99, 41.02], [3.29, 6.52, 39.61], [7.19, 0.99, 38.26], [3.28, 6.51, 36.84], [7.2, 0.98, 35.47], [3.27, 6.53, 34.08], [7.16, 0.97, 32.64], [1.12, 7.13, 43.73], [-0.18, 5.29, 42.45], [1.12, 7.13, 41.02], [-0.18, 5.29, 39.61], [1.12, 7.13, 38.26], [-0.18, 5.29, 36.84], [1.09, 7.13, 35.43], [-0.21, 5.29, 34.02], [1.42, 7.27, 32.17], [5.46, 5.91, 43.73], [4.16, 4.06, 42.45], [5.46, 5.9, 41.02], [4.16, 4.06, 39.61], [5.46, 5.9, 38.26], [4.15, 4.06, 36.84], [5.47, 5.91, 35.45], [4.19, 4.06, 34.0], [5.46, 5.92, 32.7], [1.98, 4.68, 43.73], [0.68, 2.84, 42.45], [1.99, 4.68, 41.02], [0.69, 2.84, 39.61], [1.99, 4.68, 38.26], [0.7, 2.84, 36.85], [1.97, 4.67, 35.43], [0.64, 2.81, 34.06], [1.94, 4.67, 32.69], [6.32, 3.45, 43.73], [5.02, 1.61, 42.45], [6.33, 3.45, 41.02], [5.02, 1.61, 39.61], [6.33, 3.45, 38.26], [5.02, 1.61, 36.82], [6.33, 3.46, 35.46], [5.05, 1.62, 34.06], [6.33, 3.49, 32.28]], "largest_force_eV_per_A": 0.035}, "notes_on_the_results": {"warnings": ["The slab of CoSb₃ carries a field, by which its levels are put 0.13 eV lower at the interface than in its middle. The values are less sure for that.", "Alone, the slab of CoSb₃ has states deep in its gap, as a face that isn't fully reconstructed does. Its bare levels, the dipole and the work may therefore be far from a real surface's, and so may the line-up where the crystals hardly bond.", "The joined cell has rearranged, moving an atom of Co in CoSb₃ by 2.2 Å, and another search could end elsewhere.", "Alone, the slab of CoSb₃ has rearranged, moving an atom of Co by 2.4 Å, much as in the joined cell. Its bare levels are that slab's, and the work is measured against it."]}, "run_times": ["structure search with the learned potential PET-MAD and D3 (118 atoms): 335 s on 16 vCPUs (AMD EPYC).", "r²SCAN+rVV10 potentials and edges of a bulk crystal in our DFT code (16 atoms): 6 s on 16 vCPUs (AMD EPYC).", "HSE06 band edges of a bulk crystal in our DFT code (16 atoms): 13 s on 16 vCPUs (AMD EPYC).", "r²SCAN+rVV10 relaxation of a slab in our DFT code, 5 runs (54 to 118 atoms): 59 to 393 s each on 16 vCPUs (Intel Xeon).", "r²SCAN+rVV10 single point of a slab in our DFT code, 5 runs (54 to 118 atoms): 72 to 518 s each on 16 vCPUs (Intel Xeon)."]}